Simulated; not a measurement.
{"material": "A monolayer of CuBiP₂S₆, of CuInP₂S₆'s type, with 180° walls", "series": ["180° walls in monolayers of CuInP₂S₆'s type, with X, Bi and S: the element X changes", "180° walls in monolayers of CuInP₂S₆'s type, with Cu, X and S: the element X changes", "180° walls in monolayers of CuInP₂S₆'s type, with Cu, Bi and X: the element X changes"], "method": "Plane-wave PAW DFT in VASP, with static nuclei and no spin or spin–orbit coupling, for a free-standing layer. The layer's type of structure is assumed, and it may never have been made in that form. Stripes of the two polarities, with two uncharged walls along the first lattice vector, are relaxed in r²SCAN+rVV10, PBEsol and LDA, each on its own uniform layer's lattice, at 600 eV and 5×2 k-points in the wider cell. The starts aren't shaken, so a wall may be at a minimum or at the top of its barrier to motion, and no reconstruction was searched for. The FFT grids are set by hand, so that compared runs share them, and VASP warns wherever one is under its accurate size.", "definitions": "The cell is hexagonal, with 10 atoms. The polar shift is the height of the mobile ion (Cu or Ag) over the middle of the chalcogens' two planes. A wall's energy is half the stripes' over the uniform layer's in the same cell, per length, and is negative if stripes are preferred. The stripes' stray fields and the layer's bending add to it, so it goes on changing with their width. It's a lone wall's only where the stripes reach nearly the whole uniform shift. Its width is twice the uniform shift over the steepest gradient between rows, and so can't be much under their spacing.", "known_errors": ["These walls weren't checked against measurements. Their energy follows the depth of the polar well, which differs widely between the methods."], "walls that start between two rows of mobile ions, in a period of 2 cells": {"they_relax_to_another_form": {"change": "The layer buckles, and mobile ions leave their usual sites or the other metal gains a seventh neighbour.", "its_energy_over_the_uniform_layer's_meV_per_cell": {"LDA": -35.5}}, "energy_of_a_wall_meV_per_A": {"r²SCAN+rVV10": 0.51, "PBEsol": 1.1}, "share_of_the_uniform_shift_that_the_stripes_reach": {"r²SCAN+rVV10": 0.98, "PBEsol": 0.96}, "r²SCAN+rVV10": {"distance_between_walls_A": 5.4, "polar_shift_of_each_row_A": [-1.325, 1.325], "polar_shift_with_no_walls_A": 1.355}}, "walls that start between two rows of mobile ions, in a period of 4 cells": {"energy_of_a_wall_meV_per_A": {"r²SCAN+rVV10": -2.48, "PBEsol": -3.35, "LDA": -3.46}, "width_A": {"r²SCAN+rVV10": 5.6, "PBEsol": 5.6, "LDA": 5.6}, "share_of_the_uniform_shift_that_the_stripes_reach": {"r²SCAN+rVV10": 0.99, "PBEsol": 0.98, "LDA": 0.98}, "r²SCAN+rVV10": {"distance_between_walls_A": 10.8, "polar_shift_of_each_row_A": [-1.34, 1.341, 1.34, -1.341], "polar_shift_with_no_walls_A": 1.355}}, "methods_agree_on_its_energy's_sign": "yes", "r²SCAN+rVV10_structure_of_the_wider_stripes_with_walls_between_two_rows_of_mobile_ions": {"cell_A": [[5.4127, -3.125, 0.0], [21.6509, 12.5002, 0.0], [0.0, 0.0, 18.0]], "fractional_positions": {"Cu": "0.3567 0.0805 0.4262; 0.3120 0.3367 0.5867; 0.3213 0.5805 0.5738; 0.3411 0.8367 0.4133", "Bi": "0.6626 0.1635 0.5162; 0.6512 0.4175 0.4934; 0.6834 0.6635 0.4838; 0.6787 0.9175 0.5066", "P": "0.0230 0.9984 0.5573; 0.0138 0.0007 0.4319; 0.9905 0.2519 0.5755; 0.0024 0.2490 0.4507; 0.9833 0.5007 0.5681; 0.9834 0.4984 0.4427; 0.0018 0.7490 0.5493; 0.0019 0.7519 0.4245", "S": "0.0789 0.0676 0.5887; 0.7036 0.0808 0.3990; 0.6884 0.0124 0.5877; 0.9954 0.9260 0.3938; 0.3037 0.9134 0.5832; 0.3299 0.9977 0.3948; 0.9655 0.3343 0.6060; 0.6798 0.3195 0.4140; 0.6717 0.2526 0.6094; 0.0044 0.1693 0.4190; 0.2827 0.1758 0.6146; 0.3037 0.2525 0.4211; 0.9732 0.5808 0.6010; 0.6508 0.5676 0.4113; 0.6794 0.4977 0.6052; 0.0426 0.4134 0.4168; 0.3008 0.4260 0.6062; 0.2619 0.5124 0.4123; 0.0424 0.8195 0.5860; 0.6974 0.8343 0.3940; 0.6863 0.7525 0.5789; 0.0140 0.6758 0.3854; 0.3185 0.6693 0.5810; 0.3180 0.7526 0.3906"}}, "run_times": ["r²SCAN+rVV10 relaxation in VASP, 2 runs (10 atoms): 794 to 990 s each on 16 vCPUs (AMD EPYC, Intel Xeon).", "r²SCAN+rVV10 relaxation in VASP, 8 runs (10 to 40 atoms): 399 to 12,676 s each on 32 vCPUs (AMD EPYC).", "PBEsol relaxation in VASP (10 atoms): 917 s on 8 vCPUs (Intel Xeon).", "PBEsol relaxation in VASP (10 atoms): 828 s on 16 vCPUs (AMD EPYC).", "PBEsol relaxation in VASP, 6 runs (20 to 40 atoms): 142 to 5,594 s each on 32 vCPUs (AMD EPYC, Intel Xeon).", "LDA relaxation in VASP (10 atoms): 914 s on 8 vCPUs (AMD EPYC).", "LDA relaxation in VASP (10 atoms): 1,092 s on 16 vCPUs (AMD EPYC).", "LDA relaxation in VASP, 9 runs (20 to 40 atoms): 133 to 4,350 s each on 32 vCPUs (AMD EPYC, Intel Xeon)."]}